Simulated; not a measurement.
{"material": "Pmn2₁ WTe₂(001) on P-3m1 Mg₃Sb₂(10-11)", "family": "metals on semiconductors and insulators", "design": {"substrate": "Mg3Sb2", "film": "WTe2", "fit": 1}, "method": "One abrupt interface between two stoichiometric slabs in vacuum, at 0 K, with the film strained to the substrate. Indices are on the axes of each space group's standard setting. Each crystal was relaxed beforehand in r²SCAN+rVV10 in VASP. The learned potential PET-MAD ranked its faces and endings, and with D3 chose the arrangement, and but for magnetic metals and some other magnets set the film's thinning and inner displacements and each slab's far face, which DFT holds as they are. r²SCAN+rVV10 in our DFT code (PAW, 480 eV, dipole correction) relaxed up to 6 Å on each side of the interface, and the same atoms of each slab alone, for up to three pairs of endings. The values are those of the pair with the highest work of separation less the cost of its two cuts, which is the potential's less what the bare slabs gain in DFT. Band edges are those of the unstrained bulk crystals in HSE06, plus any spin–orbit shift from r²SCAN in VASP, lined up by the atoms' potentials in each slab's middle, and followed to the interface along any field there.", "check_against_measurements": {"summary": "The barriers were compared with published measurements on 249 pairs, whatever face was measured and with a pair's two barriers related by its measured gap, and were 0.45 eV off for electrons and 0.53 for holes (root mean square), with the largest misses on wide gaps. Their differences between two substrates under one metal beat predicting none, though for electrons only narrowly without the gaps of over 5 eV, but those between two metals on one substrate didn't: they were 0.44 eV off against 0.38, though 70% of those measured at 0.2 eV or more had the right sign. The works were compared with those of 62 pairs, mostly from liquid drops on ceramics or glass and then raised by 28% (the median by which the solid metals' calculated surface energies exceed their liquids' measured surface tensions), and were 0.76 J/m² too high on average, most of all on nitrides, SiC and diamond, and their differences were worse than predicting none (1.04 against 0.54 J/m²). The dipole is unchecked. Where two metals' barriers were calculated to differ by 0.65 eV or more, the measured difference was typically a third of that, so a ranking of metals is the calculation's, and may not hold in real contacts. The 25 electron barriers that were calculated at 0.6 eV or less, with 1.5 eV or more for holes, were 0.5 eV too low on average. About a fifth of the library was added after this comparison: most of its magnets, ordered alloys and semimetals, every crystal of over 24 atoms, and those with Pr, Nd or a noble gas. Eleven electron barriers with those metals, seven of them Cr's, were then 0.77 eV off, or 0.43 without Cr on BN, which was 2.2 eV too low. Three more were stopped unfinished.", "properties": {"electron barrier": {"bar": "missed, with an error in a change of substrate of 0.63 eV, against a bar of 0.40 and 1.31 for predicting no change", "least_change_taken_as_resolved": "0.65 eV"}, "hole barrier": {"bar": "missed, with an error in a change of substrate of 0.80 eV, against a bar of 0.40 and 1.71 for predicting no change", "least_change_taken_as_resolved": "0.8 eV"}}, "failed": {"a barrier's change between two metals on one substrate": "an error of 0.44 eV, against a bar of 0.40 and 0.38 for predicting no change", "work of separation": "an error in a change of 1.04 J/m², against a bar of 0.45 and 0.54 for predicting no change"}}, "known_limit": "Against measurements of liquid metals on crystals with a gap, this method's works of separation did worse than predicting no change. They are those of ideal, clean faces, and can be many times the measured ones, above all on diamond, SiC and nitrides.", "warnings": ["Nothing tests how far the two crystals would react in time, or whether this interface could be grown. Other faces, endings or oxygen contents can give very different values."], "caution": "Some of these results are doubtful; see the notes after them.", "substrate": {"formula": "Mg3Sb2", "space_group": "P-3m1", "lattice_lengths_A": [4.559, 4.559, 7.203], "face": "(10-11)", "cells_in_the_ending": 1, "outer_planes_before_relaxing": "Mg, Sb at 0.7 Å, Mg at 1.0 Å, Sb at 1.4 Å", "on_the_relaxed_bare_face": "each element's outermost atom lies at a depth of 0.0 Å for Mg and 0.4 Å for Sb", "hse06_gap_eV": 0.52, "r2scan_rvv10_gap_without_spin_orbit_coupling_eV": 0.54, "spin_orbit_coupling_included": true, "bare_ionisation_energy_eV": 3.74, "bare_electron_affinity_eV": 3.22}, "film": {"formula": "WTe2", "space_group": "Pmn2_1", "lattice_lengths_A": [3.497, 6.279, 14.387], "face": "(001)", "cells_in_the_ending": 1, "outer_planes_before_relaxing": "Te, Te at 0.6 Å, W₂ at 2.1 Å", "on_the_relaxed_bare_face": "each element's outermost atom lies at a depth of 0.0 Å for Te and 2.0 Å for W", "note": "The lattice lengths are the unstrained crystal's, and the bare levels the strained film's.", "bare_work_function_eV": 4.62}, "fit": "7 cells of WTe₂(001) on 4 of Mg₃Sb₂(10-11), with [2-10] along [1-210], in 149.8 Å² and 224 atoms; the film is strained by +1.2% and −3.7% in the plane and +1.6% along its normal", "values": {"electron_barrier_eV": 0.78, "hole_barrier_eV": -0.27, "work_of_separation_J_per_m2": 0.37, "shortest_distance_across_A": 2.98, "interface_dipole_eV": 0.61}, "standard_errors": {"electron_barrier_eV": 0.27, "hole_barrier_eV": 0.27, "interface_dipole_eV": 0.27}, "definitions": {"electron_barrier_eV": "The substrate's conduction edge less the Fermi level.", "hole_barrier_eV": "The Fermi level less the substrate's valence edge.", "work_of_separation_J_per_m2": "The energy to part the interface into two relaxed slabs, with the film still strained.", "shortest_distance_across_A": "The shortest distance between an atom of the substrate and one of the film.", "interface_dipole_eV": "How far joining raises the film's levels against the substrate's, from where a common vacuum level puts them.", "standard_errors": "Rough allowances for tied endings, a field in a slab, charge in r²SCAN's bands or a semimetal's gap on the k-mesh. They aren't statistical, and leave out the method's own error."}, "search": ["the learned potential PET-MAD, with D3's dispersion, relaxed 32 placings, and has a work of separation of 0.48 J/m² for this one", "Mg₃Sb₂ ends, before relaxing and in one cell of its face, in Mg, Sb at 0.7 Å, Mg at 1.0 Å, Sb at 1.4 Å", "WTe₂ ends, before relaxing and in one cell of its face, in Te, Te at 0.6 Å, W₂ at 2.1 Å"], "other_endings": [], "bonding": "shortest distance across 2.98 Å (Te–Mg, the film's atom first); contacts within 1.17 times their covalent radii and 0.7 Å of both atoms' shortest: Te–Mg 2.7 per nm² at 2.98–3.14 Å", "structure": {"cell_A": [[-9.118, 0.0, 0.0], [0.0, -16.429, 0.0], [0.0, 0.0, 50.4]], "symbols": "Mg Sb Mg Sb Mg Mg Sb Mg Sb Mg Mg Sb Mg Sb Mg Mg Sb Mg Sb Mg Mg Sb Mg Sb Mg Mg Sb Mg Sb Mg Mg Sb Mg Sb Mg Mg Sb Mg Sb Mg Mg Sb Mg Sb Mg Mg Sb Mg Sb Mg Mg Sb Mg Sb Mg Mg Sb Mg Sb Mg Mg Sb Mg Sb Mg Mg Sb Mg Sb Mg Mg Sb Mg Sb Mg Mg Sb Mg Sb Mg Mg Sb Mg Sb Mg Mg Sb Mg Sb Mg Mg Sb Mg Sb Mg Mg Sb Mg Sb Mg Mg Sb Mg Sb Mg Mg Sb Mg Sb Mg Mg Sb Mg Sb Mg Mg Sb Mg Sb Mg Mg Sb Mg Sb Mg Mg Sb Mg Sb Mg Mg Sb Mg Sb Mg Mg Sb Mg Sb Mg Te Te W W Te Te Te Te W W Te Te Te Te W W Te Te Te Te W W Te Te Te Te W W Te Te Te Te W W Te Te Te Te W W Te Te Te Te W W Te Te Te Te W W Te Te Te Te W W Te Te Te Te W W Te Te Te Te W W Te Te Te Te W W Te Te Te Te W W Te Te", "substrate_atoms": 140, "positions_from_the_learned_potential_A": [[-6.84, -6.68, 6.92], [-4.56, -5.14, 7.29], [-6.84, -3.09, 7.98], [-4.56, -1.1, 7.93], [-4.56, -7.84, 8.77], [-4.56, -4.88, 10.12], [-6.84, -3.33, 10.85], [-4.56, -1.22, 11.06], [-4.56, -7.42, 11.55], [-6.84, -5.91, 12.23], [-6.84, -2.96, 13.61], [-4.56, -1.45, 14.28], [-4.56, -7.59, 14.65], [-6.84, -5.52, 15.02], [-4.56, -4.01, 15.69], [-4.56, -1.06, 17.07], [-4.56, -7.76, 17.75], [-6.84, -5.69, 18.11], [-4.56, -3.62, 18.48], [-6.84, -2.11, 19.15], [-4.56, -7.38, 20.54], [-6.84, -5.86, 21.21], [-4.56, -3.8, 21.57], [-6.84, -1.73, 21.94], [-4.56, -0.21, 22.61], [-6.84, -5.48, 24.0], [-4.56, -3.95, 24.64], [-6.84, -1.97, 25.25], [-6.83, -8.06, 25.35], [-4.56, -6.5, 26.09], [-4.63, -3.6, 27.49], [-6.87, -2.07, 28.28], [-6.83, -8.24, 28.24], [-4.66, -6.21, 28.88], [-6.96, -4.61, 29.71], [-2.28, -6.68, 6.92], [-0.0, -5.14, 7.29], [-2.28, -3.09, 7.98], [-0.0, -1.1, 7.93], [-0.0, -7.84, 8.77], [-9.12, -4.88, 10.12], [-2.28, -3.33, 10.85], [-9.11, -1.22, 11.06], [0.0, -7.42, 11.55], [-2.28, -5.91, 12.23], [-2.28, -2.96, 13.61], [-9.12, -1.45, 14.28], [-9.12, -7.59, 14.65], [-2.28, -5.52, 15.02], [-9.12, -4.01, 15.69], [-0.0, -1.06, 17.07], [-9.12, -7.76, 17.75], [-2.28, -5.69, 18.11], [-0.0, -3.62, 18.48], [-2.28, -2.11, 19.15], [-0.0, -7.38, 20.54], [-2.28, -5.86, 21.21], [-9.12, -3.8, 21.57], [-2.28, -1.73, 21.94], [-9.12, -0.21, 22.61], [-2.28, -5.48, 24.0], [-0.01, -3.94, 24.61], [-2.31, -1.96, 25.28], [-2.29, -8.05, 25.37], [-9.11, -6.5, 26.01], [-0.01, -3.58, 27.45], [-2.33, -2.08, 28.28], [-2.3, -8.25, 28.29], [-0.01, -6.19, 28.76], [-2.3, -4.7, 29.41], [-4.56, -14.89, 6.92], [-2.28, -13.35, 7.29], [-4.56, -11.31, 7.98], [-2.28, -9.32, 7.93], [-2.28, -16.05, 8.77], [-2.28, -13.09, 10.12], [-4.56, -11.55, 10.85], [-2.28, -9.43, 11.06], [-2.28, -15.63, 11.55], [-4.56, -14.12, 12.23], [-4.56, -11.17, 13.61], [-2.28, -9.66, 14.28], [-2.28, -15.81, 14.65], [-4.56, -13.74, 15.02], [-2.28, -12.22, 15.69], [-2.28, -9.28, 17.07], [-2.28, -15.98, 17.75], [-4.56, -13.91, 18.11], [-2.28, -11.84, 18.48], [-4.56, -10.32, 19.15], [-2.28, -15.59, 20.54], [-4.56, -14.08, 21.21], [-2.28, -12.01, 21.57], [-4.56, -9.94, 21.94], [-2.28, -8.43, 22.61], [-4.56, -13.69, 24.0], [-2.27, -12.16, 24.61], [-4.55, -10.2, 25.23], [-4.58, -16.26, 25.39], [-2.27, -14.72, 26.01], [-2.18, -11.8, 27.44], [-4.52, -10.33, 28.2], [-4.57, -0.03, 28.33], [-2.15, -14.41, 28.76], [-4.51, -12.98, 29.3], [-0.0, -14.89, 6.92], [-6.84, -13.35, 7.29], [-0.0, -11.31, 7.98], [-6.84, -9.32, 7.93], [-6.84, -16.05, 8.77], [-6.84, -13.09, 10.12], [-0.0, -11.55, 10.85], [-6.83, -9.43, 11.06], [-6.84, -15.63, 11.55], [-9.12, -14.12, 12.23], [0.0, -11.17, 13.61], [-6.84, -9.66, 14.28], [-6.84, -15.81, 14.65], [0.0, -13.74, 15.02], [-6.84, -12.22, 15.69], [-6.84, -9.28, 17.07], [-6.84, -15.98, 17.75], [-9.12, -13.91, 18.11], [-6.84, -11.84, 18.48], [-9.12, -10.32, 19.15], [-6.84, -15.59, 20.54], [-9.12, -14.08, 21.21], [-6.84, -12.01, 21.57], [-0.0, -9.94, 21.94], [-6.84, -8.43, 22.61], [-0.0, -13.69, 24.0], [-6.85, -12.16, 24.65], [-9.1, -10.15, 25.26], [-9.1, -16.28, 25.35], [-6.85, -14.7, 26.1], [-6.88, -11.79, 27.51], [-9.1, -10.21, 28.33], [-0.01, -0.05, 28.23], [-6.91, -14.4, 28.9], [-9.11, -12.7, 29.81], [-2.32, -0.76, 43.48], [-5.56, -1.91, 42.88], [-4.03, -0.02, 41.48], [-1.35, -15.94, 41.27], [-3.72, -2.32, 39.88], [-3.05, -15.21, 39.28], [-5.3, -1.46, 36.25], [-2.07, -0.22, 35.58], [-3.66, -2.05, 34.19], [-6.29, -2.68, 34.02], [-3.94, -16.24, 32.57], [-4.58, -3.34, 31.99], [-4.93, -14.84, 43.48], [-8.17, -15.99, 42.88], [-6.63, -14.1, 41.48], [-3.95, -13.6, 41.27], [-6.32, -16.4, 39.88], [-5.66, -12.86, 39.28], [-7.89, -15.57, 36.3], [-4.66, -14.37, 35.7], [-6.17, -16.26, 34.28], [-8.81, -0.44, 34.1], [-6.51, -13.98, 32.72], [-7.16, -1.03, 32.06], [-8.84, -3.1, 43.48], [-2.96, -4.26, 42.88], [-1.42, -2.37, 41.48], [-7.86, -1.86, 41.27], [-1.11, -4.67, 39.88], [-0.45, -1.12, 39.28], [-2.67, -3.71, 36.14], [-8.55, -2.7, 35.68], [-0.92, -4.59, 34.24], [-3.77, -4.92, 34.02], [-1.29, -2.26, 32.68], [-2.05, -5.78, 32.14], [-3.63, -7.8, 43.48], [-6.86, -8.95, 42.88], [-5.33, -7.06, 41.48], [-2.65, -6.55, 41.27], [-5.02, -9.36, 39.88], [-4.36, -5.82, 39.28], [-6.58, -8.44, 36.14], [-3.34, -7.29, 35.54], [-4.83, -9.25, 34.21], [-7.64, -9.69, 34.01], [-5.24, -6.92, 32.69], [-5.92, -10.5, 32.09], [-6.23, -5.45, 43.48], [-0.35, -6.6, 42.88], [-7.94, -4.71, 41.48], [-5.26, -4.21, 41.27], [-7.63, -7.01, 39.88], [-6.96, -3.47, 39.28], [-0.13, -6.19, 36.24], [-6.0, -4.96, 35.65], [-7.57, -6.79, 34.2], [-1.02, -7.48, 34.0], [-7.8, -4.55, 32.6], [-8.45, -8.12, 31.98], [-1.02, -10.14, 43.48], [-4.26, -11.3, 42.88], [-2.73, -9.41, 41.48], [-0.04, -8.9, 41.27], [-2.42, -11.71, 39.88], [-1.75, -8.16, 39.28], [-4.02, -10.8, 36.26], [-0.77, -9.66, 35.66], [-2.37, -11.43, 34.2], [-4.96, -12.12, 34.08], [-2.61, -9.26, 32.52], [-3.3, -12.74, 32.04], [-7.53, -12.49, 43.48], [-1.65, -13.65, 42.88], [-0.12, -11.75, 41.48], [-6.56, -11.25, 41.27], [-8.93, -14.05, 39.88], [-8.27, -10.51, 39.28], [-1.41, -13.11, 36.16], [-7.28, -12.02, 35.63], [-8.77, -14.0, 34.3], [-2.46, -14.33, 34.02], [-0.02, -11.68, 32.7], [-0.69, -15.24, 32.16]], "relaxed_positions_A": [[-6.84, -6.68, 6.92], [-4.56, -5.14, 7.29], [-6.84, -3.09, 7.98], [-4.56, -1.1, 7.93], [-4.56, -7.84, 8.77], [-4.56, -4.88, 10.12], [-6.84, -3.33, 10.85], [-4.56, -1.22, 11.06], [-4.56, -7.42, 11.55], [-6.84, -5.91, 12.23], [-6.84, -2.96, 13.61], [-4.56, -1.45, 14.28], [-4.56, -7.59, 14.65], [-6.84, -5.52, 15.02], [-4.56, -4.01, 15.69], [-4.56, -1.06, 17.07], [-4.56, -7.76, 17.75], [-6.84, -5.69, 18.11], [-4.56, -3.62, 18.48], [-6.84, -2.11, 19.15], [-4.56, -7.38, 20.54], [-6.84, -5.86, 21.21], [-4.56, -3.8, 21.57], [-6.84, -1.73, 21.94], [-4.56, -0.21, 22.61], [-6.84, -5.48, 24.0], [-4.57, -3.96, 24.68], [-6.84, -1.96, 25.29], [-6.82, -8.05, 25.35], [-4.57, -6.5, 26.12], [-4.65, -3.58, 27.52], [-6.87, -2.07, 28.39], [-6.81, -8.25, 28.25], [-4.68, -6.2, 28.92], [-6.96, -4.64, 29.79], [-2.28, -6.68, 6.92], [-0.0, -5.14, 7.29], [-2.28, -3.09, 7.98], [-0.0, -1.1, 7.93], [-0.0, -7.84, 8.77], [-9.12, -4.88, 10.12], [-2.28, -3.33, 10.85], [-9.11, -1.22, 11.06], [0.0, -7.42, 11.55], [-2.28, -5.91, 12.23], [-2.28, -2.96, 13.61], [-9.12, -1.45, 14.28], [-9.12, -7.59, 14.65], [-2.28, -5.52, 15.02], [-9.12, -4.01, 15.69], [0.0, -1.06, 17.07], [-9.12, -7.76, 17.75], [-2.28, -5.69, 18.11], [0.0, -3.62, 18.48], [-2.28, -2.11, 19.15], [0.0, -7.38, 20.54], [-2.28, -5.86, 21.21], [-9.12, -3.8, 21.57], [-2.28, -1.73, 21.94], [-9.12, -0.21, 22.61], [-2.28, -5.48, 24.0], [-0.0, -3.95, 24.67], [-2.31, -1.97, 25.32], [-2.29, -8.04, 25.38], [-9.11, -6.52, 26.06], [-0.01, -3.56, 27.51], [-2.34, -2.09, 28.35], [-2.3, -8.25, 28.31], [0.0, -6.21, 28.83], [-2.32, -4.74, 29.41], [-4.56, -14.89, 6.92], [-2.28, -13.35, 7.29], [-4.56, -11.31, 7.98], [-2.28, -9.32, 7.93], [-2.28, -16.05, 8.77], [-2.28, -13.09, 10.12], [-4.56, -11.55, 10.85], [-2.28, -9.43, 11.06], [-2.28, -15.63, 11.55], [-4.56, -14.12, 12.23], [-4.56, -11.17, 13.61], [-2.28, -9.66, 14.28], [-2.28, -15.81, 14.65], [-4.56, -13.74, 15.02], [-2.28, -12.22, 15.69], [-2.28, -9.28, 17.07], [-2.28, -15.98, 17.75], [-4.56, -13.91, 18.11], [-2.28, -11.84, 18.48], [-4.56, -10.32, 19.15], [-2.28, -15.59, 20.54], [-4.56, -14.08, 21.21], [-2.28, -12.01, 21.57], [-4.56, -9.94, 21.94], [-2.28, -8.43, 22.61], [-4.56, -13.69, 24.0], [-2.26, -12.18, 24.66], [-4.54, -10.21, 25.27], [-4.57, -16.25, 25.4], [-2.26, -14.74, 26.07], [-2.16, -11.78, 27.49], [-4.5, -10.34, 28.28], [-4.57, -0.03, 28.35], [-2.11, -14.4, 28.84], [-4.49, -13.0, 29.37], [-0.0, -14.89, 6.92], [-6.84, -13.35, 7.29], [-0.0, -11.31, 7.98], [-6.84, -9.32, 7.93], [-6.84, -16.05, 8.77], [-6.84, -13.09, 10.12], [-0.0, -11.55, 10.85], [-6.83, -9.43, 11.06], [-6.84, -15.63, 11.55], [-9.12, -14.12, 12.23], [0.0, -11.17, 13.61], [-6.84, -9.66, 14.28], [-6.84, -15.81, 14.65], [0.0, -13.74, 15.02], [-6.84, -12.22, 15.69], [-6.84, -9.28, 17.07], [-6.84, -15.98, 17.75], [-9.12, -13.91, 18.11], [-6.84, -11.84, 18.48], [-9.12, -10.32, 19.15], [-6.84, -15.59, 20.54], [-9.12, -14.08, 21.21], [-6.84, -12.01, 21.57], [0.0, -9.94, 21.94], [-6.84, -8.43, 22.61], [0.0, -13.69, 24.0], [-6.85, -12.17, 24.69], [-9.1, -10.15, 25.28], [-9.1, -16.28, 25.36], [-6.86, -14.7, 26.15], [-6.87, -11.77, 27.54], [-9.09, -10.21, 28.39], [-0.01, -0.06, 28.25], [-6.9, -14.38, 28.96], [-9.08, -12.69, 29.84], [-2.45, -0.89, 43.63], [-5.69, -2.05, 43.03], [-4.16, -0.15, 41.64], [-1.48, -16.08, 41.42], [-3.85, -2.45, 40.04], [-3.19, -15.34, 39.43], [-5.26, -1.44, 36.4], [-2.04, -0.26, 35.77], [-3.57, -2.13, 34.39], [-6.25, -2.66, 34.18], [-3.9, -16.26, 32.78], [-4.56, -3.35, 32.17], [-5.06, -14.97, 43.63], [-8.3, -16.13, 43.03], [-6.76, -14.24, 41.64], [-4.08, -13.73, 41.42], [-6.45, -16.54, 40.04], [-5.79, -12.99, 39.43], [-7.87, -15.52, 36.43], [-4.64, -14.35, 35.79], [-6.16, -16.25, 34.44], [-8.84, -0.34, 34.23], [-6.5, -13.94, 32.87], [-7.16, -1.03, 32.22], [-8.97, -3.24, 43.63], [-3.09, -4.39, 43.03], [-1.55, -2.5, 41.64], [-7.99, -2.0, 41.42], [-1.24, -4.8, 40.04], [-0.58, -1.26, 39.43], [-2.67, -3.76, 36.37], [-8.55, -2.65, 35.78], [-0.99, -4.48, 34.37], [-3.7, -4.96, 34.17], [-1.28, -2.17, 32.8], [-1.99, -5.71, 32.21], [-3.76, -7.93, 43.63], [-6.99, -9.09, 43.03], [-5.46, -7.2, 41.64], [-2.78, -6.69, 41.42], [-5.15, -9.49, 40.04], [-4.49, -5.95, 39.43], [-6.57, -8.47, 36.36], [-3.33, -7.3, 35.72], [-4.87, -9.19, 34.36], [-7.56, -9.72, 34.16], [-5.19, -6.88, 32.78], [-5.88, -10.45, 32.17], [-6.36, -5.59, 43.63], [-0.48, -6.74, 43.03], [-8.07, -4.85, 41.64], [-5.39, -4.34, 41.42], [-7.76, -7.15, 40.04], [-7.09, -3.61, 39.43], [-0.07, -6.13, 36.32], [-5.96, -4.99, 35.77], [-7.45, -6.89, 34.36], [-1.03, -7.37, 34.11], [-7.77, -4.53, 32.8], [-8.44, -8.12, 32.15], [-1.15, -10.28, 43.63], [-4.39, -11.43, 43.03], [-2.86, -9.54, 41.64], [-0.18, -9.04, 41.42], [-2.55, -11.84, 40.04], [-1.88, -8.3, 39.43], [-3.98, -10.77, 36.37], [-0.74, -9.66, 35.73], [-2.31, -11.51, 34.36], [-5.01, -12.02, 34.2], [-2.6, -9.22, 32.73], [-3.32, -12.78, 32.2], [-7.66, -12.63, 43.63], [-1.78, -13.78, 43.03], [-0.25, -11.89, 41.64], [-6.69, -11.38, 41.42], [-9.06, -14.19, 40.04], [-8.4, -10.65, 39.43], [-1.4, -13.13, 36.35], [-7.27, -12.02, 35.8], [-8.77, -13.94, 34.44], [-2.38, -14.38, 34.16], [0.01, -11.64, 32.8], [-0.64, -15.17, 32.24]], "largest_force_eV_per_A": 0.047}, "notes_on_the_results": {"warnings": ["The Fermi level has reached r²SCAN's own valence band, whose carriers hold it back, so the barriers are less sure. The edges are read just behind the relaxed atoms.", "A negative barrier's size isn't reliable, since the edges were corrected after the charge had settled, and the k-mesh misses the band's extremum. It means that there is little or no barrier, and that the other is about the gap.", "WTe₂ has few states at its Fermi level, which its faces, strain or doping can therefore move, and it's calculated without spin–orbit coupling."]}, "run_times": ["structure search with the learned potential PET-MAD and D3 (224 atoms): 205 s on 16 vCPUs (Intel Xeon).", "r²SCAN+rVV10 potentials and edges of a bulk crystal in our DFT code (5 atoms): 9 s on 16 vCPUs (AMD EPYC).", "HSE06 band edges of a bulk crystal in our DFT code (5 atoms): 8 s on 16 vCPUs (AMD EPYC).", "r²SCAN+rVV10 relaxation of a slab in our DFT code, 3 runs (84 to 224 atoms): 492 to 3,501 s each on 16 vCPUs (Intel Xeon).", "r²SCAN+rVV10 single point of a slab in our DFT code (224 atoms): 983 s on 60 vCPUs (Intel Xeon).", "r²SCAN+rVV10 single point of a slab in our DFT code, 2 runs (84 to 140 atoms): 446 to 490 s each on 16 vCPUs (AMD EPYC, Intel Xeon)."]}